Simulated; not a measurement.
{"series": "NH₂ replaced by F, on GaN(10-10), with one NH₂ on each top Ga and one H on each top N", "what_changes": "the coverage", "about": "These values are gathered from the members' own records, and the series may have further members that aren't given here. A pair of members is compared in the methods that have both. The methods disagree on it if two put it in opposite orders, each by more than any stated margin, and it's otherwise too close to tell if one is within that margin. Signs are counted likewise. A percentage is null where the mean size is within the margin. Agreement between methods doesn't show that they're right.", "quantities": [{"quantity": "the mean energy of NH₂(surface) + HF(g) → F(surface) + NH₃(g), in eV", "methods_and_checks": ["r²SCAN+rVV10, on the lowest structures that a search on learned potentials and DFT's relaxations found. A mean or a change counts from the starting surface. RPBE, rev-vdW-DF2 and HSE06 are single points on the r²SCAN+rVV10 structures and lattice, and of those only rev-vdW-DF2 has dispersion. The cell keeps the untreated lattice, so a modified layer can be strained. Energies have no zero-point, thermal or spin–orbit terms, and none is a barrier. These values haven't been checked against measurements."], "members": [{"member": "1.0 per nm², or 1/6 for each (1×1) cell of the unreconstructed face", "note": "The added atoms lie on the surface, and break none of its back bonds.", "r²SCAN+rVV10": -0.96, "RPBE": -1.09, "rev-vdW-DF2": -0.91, "HSE06": -1.0}, {"member": "2.0 per nm², or 1/3 for each (1×1) cell of the unreconstructed face", "note": "The added atoms lie on the surface, and break none of its back bonds.", "r²SCAN+rVV10": -0.97, "RPBE": -1.1, "rev-vdW-DF2": -0.91, "HSE06": -1.0}, {"member": "4.1 per nm², or 2/3 for each (1×1) cell of the unreconstructed face", "note": "The added atoms lie on the surface, and break none of its back bonds.", "r²SCAN+rVV10": -0.87, "RPBE": -0.98, "rev-vdW-DF2": -0.8, "HSE06": -0.89}, {"member": "6.1 per nm², or 1 for each (1×1) cell of the unreconstructed face", "note": "The added atoms lie on the surface, and break none of its back bonds.", "r²SCAN+rVV10": -0.73, "RPBE": -0.84, "rev-vdW-DF2": -0.66, "HSE06": -0.75}], "agreement": {"margin": 0.03, "all methods": {"on_each_member's_sign": {"agree": 4, "disagree": 0}, "on_each_pair's_order": {"agree": 5, "disagree": 0, "too_close_to_tell": 1}}, "RPBE against r²SCAN+rVV10": {"on_each_member's_sign": {"agree": 4, "disagree": 0}, "on_each_pair's_order": {"agree": 5, "disagree": 0, "too_close_to_tell": 1}, "mean_difference": -0.12, "mean_absolute_difference_as_percent_of_the_mean_size": 13.6, "mean_absolute_difference_in_changes_between_members_as_percent_of_their_mean_size": 9.9}, "rev-vdW-DF2 against r²SCAN+rVV10": {"on_each_member's_sign": {"agree": 4, "disagree": 0}, "on_each_pair's_order": {"agree": 5, "disagree": 0, "too_close_to_tell": 1}, "mean_difference": 0.0625, "mean_absolute_difference_as_percent_of_the_mean_size": 7.1, "mean_absolute_difference_in_changes_between_members_as_percent_of_their_mean_size": 8.6}, "HSE06 against r²SCAN+rVV10": {"on_each_member's_sign": {"agree": 4, "disagree": 0}, "on_each_pair's_order": {"agree": 5, "disagree": 0, "too_close_to_tell": 1}, "mean_difference": -0.0275, "mean_absolute_difference_as_percent_of_the_mean_size": 3.1, "mean_absolute_difference_in_changes_between_members_as_percent_of_their_mean_size": 8.6}}}, {"quantity": "the rise of the vacuum level over the slab's inside, in eV", "methods_and_checks": ["r²SCAN+rVV10, on the lowest structures that a search on learned potentials and DFT's relaxations found. A mean or a change counts from the starting surface. RPBE, rev-vdW-DF2 and HSE06 are single points on the r²SCAN+rVV10 structures and lattice, and of those only rev-vdW-DF2 has dispersion. The cell keeps the untreated lattice, so a modified layer can be strained. Energies have no zero-point, thermal or spin–orbit terms, and none is a barrier. These values haven't been checked against measurements."], "members": [{"member": "1.0 per nm², or 1/6 for each (1×1) cell of the unreconstructed face", "r²SCAN+rVV10": 0.3, "RPBE": 0.29, "rev-vdW-DF2": 0.29, "HSE06": 0.31}, {"member": "2.0 per nm², or 1/3 for each (1×1) cell of the unreconstructed face", "r²SCAN+rVV10": 0.63, "RPBE": 0.6, "rev-vdW-DF2": 0.61, "HSE06": 0.65}, {"member": "4.1 per nm², or 2/3 for each (1×1) cell of the unreconstructed face", "r²SCAN+rVV10": 1.52, "RPBE": 1.46, "rev-vdW-DF2": 1.48, "HSE06": 1.56}, {"member": "6.1 per nm², or 1 for each (1×1) cell of the unreconstructed face", "r²SCAN+rVV10": 2.62, "RPBE": 2.52, "rev-vdW-DF2": 2.57, "HSE06": 2.69}], "agreement": {"margin": 0.03, "all methods": {"on_each_member's_sign": {"agree": 4, "disagree": 0}, "on_each_pair's_order": {"agree": 6, "disagree": 0}}, "RPBE against r²SCAN+rVV10": {"on_each_member's_sign": {"agree": 4, "disagree": 0}, "on_each_pair's_order": {"agree": 6, "disagree": 0}, "mean_difference": -0.05, "mean_absolute_difference_as_percent_of_the_mean_size": 3.9, "mean_absolute_difference_in_changes_between_members_as_percent_of_their_mean_size": 3.8}, "rev-vdW-DF2 against r²SCAN+rVV10": {"on_each_member's_sign": {"agree": 4, "disagree": 0}, "on_each_pair's_order": {"agree": 6, "disagree": 0}, "mean_difference": -0.03, "mean_absolute_difference_as_percent_of_the_mean_size": 2.4, "mean_absolute_difference_in_changes_between_members_as_percent_of_their_mean_size": 1.8}, "HSE06 against r²SCAN+rVV10": {"on_each_member's_sign": {"agree": 4, "disagree": 0}, "on_each_pair's_order": {"agree": 6, "disagree": 0}, "mean_difference": 0.035, "mean_absolute_difference_as_percent_of_the_mean_size": 2.8, "mean_absolute_difference_in_changes_between_members_as_percent_of_their_mean_size": 2.5}}}, {"quantity": "the energy to take off GaF₃(g), in eV", "methods_and_checks": ["r²SCAN+rVV10. Each value is one local removal from the lowest structure that a search found, with ligands from within 5 Å. What stays behind was only relaxed, so a value is an upper bound, and can jump by several eV between members with the atom that was within reach and how well its hole heals. All the methods share those structures, so their agreement doesn't make such a jump a trend in etching. None has been checked against a measurement. RPBE, rev-vdW-DF2 and HSE06 are single points on the r²SCAN+rVV10 structures and lattice, and of those only rev-vdW-DF2 has dispersion. The cell keeps the untreated lattice, so a modified layer can be strained. Energies have no zero-point, thermal or spin–orbit terms, and none is a barrier."], "members": [{"member": "4.1 per nm², or 2/3 for each (1×1) cell of the unreconstructed face", "note": "Bonds cut: 3 Ga–N and 2 Ga–F. It had 1 of its 3 ligands, and took 2 from other atoms.", "r²SCAN+rVV10": 7.54, "RPBE": 5.59, "rev-vdW-DF2": 6.83, "HSE06": 6.82}, {"member": "6.1 per nm², or 1 for each (1×1) cell of the unreconstructed face", "note": "Bonds cut: 3 Ga–N and 2 Ga–F. It had 1 of its 3 ligands, and took 2 from other atoms.", "r²SCAN+rVV10": 7.24, "RPBE": 5.4, "rev-vdW-DF2": 6.58, "HSE06": 6.5}], "agreement": {"margin": 0.03, "all methods": {"on_each_member's_sign": {"agree": 2, "disagree": 0}, "on_each_pair's_order": {"agree": 1, "disagree": 0}}, "RPBE against r²SCAN+rVV10": {"on_each_member's_sign": {"agree": 2, "disagree": 0}, "on_each_pair's_order": {"agree": 1, "disagree": 0}, "mean_difference": -1.9, "mean_absolute_difference_as_percent_of_the_mean_size": 25.6, "mean_absolute_difference_in_changes_between_members_as_percent_of_their_mean_size": 36.7}, "rev-vdW-DF2 against r²SCAN+rVV10": {"on_each_member's_sign": {"agree": 2, "disagree": 0}, "on_each_pair's_order": {"agree": 1, "disagree": 0}, "mean_difference": -0.685, "mean_absolute_difference_as_percent_of_the_mean_size": 9.3, "mean_absolute_difference_in_changes_between_members_as_percent_of_their_mean_size": 16.7}, "HSE06 against r²SCAN+rVV10": {"on_each_member's_sign": {"agree": 2, "disagree": 0}, "on_each_pair's_order": {"agree": 1, "disagree": 0}, "mean_difference": -0.73, "mean_absolute_difference_as_percent_of_the_mean_size": 9.9, "mean_absolute_difference_in_changes_between_members_as_percent_of_their_mean_size": 6.7}}}]}